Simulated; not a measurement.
{"film": "amorphous In–Zn oxide (In:Zn = 1:5)", "defect": "one added O", "series": "Added O atoms in amorphous In–Zn oxide (In:Zn = 1:5), from site to site", "method": "Plane-wave PAW DFT in our DFT code, at the one k-point (¼, ¼, ¼) and at the film's own fixed lattice. r²SCAN found the structures, with the middle of a smooth cutoff at 330 eV in the searches and then at 540 eV. HSE06, DD-PBE0 and HISS are single points at those structures, at 510 eV. DD-PBE0 has 1/ε∞ = 0.253 of exact exchange, by the film's calculated ε∞, and HISS is a double range-separated hybrid. An even number of electrons was relaxed without spin, and then tested for a lower magnetic state in r²SCAN, but in the hybrids only at a peroxide's saddles with a narrow gap. \"HSE06, relaxed\" is no single point, but has each structure converged again in HSE06. At each charge DFT relaxed starting structures about the site. Where a first round of those gave a form of the wanted sort, with an even number of electrons, a learned potential proposed more. The lowest form of that sort was taken, which needn't be the lowest in the cell. Where hops were searched, it then settled, step by step, into any lower minimum that it reaches with its charge kept, either over less than 0.2 eV or, if that minimum is no hop away, by a way no higher than its lowest hop. The film wasn't annealed about it. At −2 the added O is an oxide ion like the rest, and is taken to be the one that is left over when all O are matched to the perfect film's sites by the least movement. At 0 two O are bonded, as a peroxide. The first starts lay within about 3.5 Å of the chosen O, and were followed wherever they relaxed to. The charge −1, which has one hole within 4.2 Å of the added O, was searched from their forms. A single hole counts as trapped if two atoms have at least 0.45 of its spin in r²SCAN, by Hirshfeld's moments. r²SCAN tends to spread a hole, and to distort the film too little about it. It may find none where a hybrid would, and the hybrids' single points may bind one too weakly. That, or a missed form, would make the correlation energy U too low. So a hole was also relaxed in HSE06 directly, with the metals pushed back from one O near the defect, and the spin set there. It began from r²SCAN's lowest minimum, or from the form with no hole, and r²SCAN's starts may include its result. In \"HSE06, relaxed\", levels and comparisons between sites take the lower of the two forms, unless that hole went over 4.2 Å away. Where it's over 0.1 eV the lower, those comparisons leave out the other methods' values that involve this charge, as a film's means always do. They leave out those values in every method where HSE06's hole didn't stay at the defect, and r²SCAN's lies over 0.2 eV above one that spread or went elsewhere. A hop moves the defect by over 1.5 Å, or changes which anions are bonded to each other. It keeps its charge all the way, and in r²SCAN has a barrier back of at least 0.15 eV. Ways on which the charge leaves for a band weren't aimed at, and don't count. An oxide ion often moves by pushing on the next, so any O within 3 Å of it may make that move. But where the spare's own place moves no more than 1.5 Å, it's called a rearrangement, and isn't ranked among the ion's hops. A peroxide's paths were searched without spin, so a lower one on which its two holes part would be missed. A hop's barrier is r²SCAN's highest saddle over the start, with no zero-point energy or correction for images. Where it has several, those within 0.1 eV of that one were tested too, and some lower ones, as where its prefactor is large. So was every saddle at which a peroxide's bond is over 1.6 Å long, or shared with a third O, as the hybrids raise those. Its rate adds the waiting time over any of them that lengthens the wait by a quarter or more in some method. An untested one may still be the slowest. A rate is along that one way, and counts no time in any minimum but the start. A hop's end may fall further. A single hop may be undone, so these aren't the activation energies of diffusion. Climbing-image nudged elastic bands (NEBs) ran towards the likeliest neighbouring minima. A saddle was sought at each hump, and any that converged was relaxed down both sides, until saddles, or NEBs with no hump, joined the two ends, or a few rounds had run. The lowest hops found are given, with each sort of end in turn. Rates are from harmonic transition-state theory with quantum modes and no thermal expansion, times Skodje and Truhlar's tunnelling factor for a parabolic barrier. A prefactor is one saddle's rate divided by exp(−barrier/kT), so it includes the zero-point energy, which the barrier leaves out. Every method's rate has r²SCAN's prefactor, in which any other mode within 15 cm⁻¹ of zero counts as 15. The modes are the whole cell's, at the lower cutoff. Structures and charges are r²SCAN's. A way that was still unjoined after a few rounds of NEBs was dropped, unless those put it under every joined hop, in which case more were run. In, Ga and Zn count as bonded to O, F or N within 2.65, 2.35 and 2.5 Å, and to Cl within 0.35 more. Two anions are bonded within 2.1 Å, or 2.3 with Cl. A metal's count of O leaves out an added O₂. Its bond to O is broken or made if it passes that length by 0.15 Å on both sides.", "film's_making": "The film is modelled by 6 cubic, periodic and stoichiometric cells of 150 atoms, with no surface and no hydrogen of their own. A learned potential cooled each from a melt, at 30 K/ps from 1,900 to 700 K, at no pressure. Most compositions were cooled more slowly, but those like this one then tend to crystallise. 2 more of this film's cells were dropped for beginning to crystallise. r²SCAN relaxed the cells to zero pressure, though a cube keeps a shear stress of about 1 GPa, and aged them: it put a vacancy (neutral, and +2) or a proton at each O, or a hydride beside each metal atom, relaxed, undid that and relaxed again, and kept any form that was over 0.04 eV lower with no O–O or metal–metal bond. A wider search can still find lower ones. A sputtered or ALD film isn't made so, and its structure may differ.", "known_errors": "At 14 sites of seven such defects in two compositions, r²SCAN's search was repeated with about twice the starts and paths. Two, of F and Cl in an O's place, found lower starts and hadn't ended. Of the others' 14 lowest barriers, eight stayed within 0.05 eV, and six fell, by 3 to 23%, so a lower hop is often missed. Converged again in cells four times as large, in r²SCAN at the lower cutoff, 13 barriers moved by 0.06 eV (root mean square; 4% of their mean), and one of them by about 20%. Another, which moves 26 atoms, didn't converge there. At the same structures, 94 r²SCAN barriers, none of them O₂'s, differed in VASP by 0.05 eV (root mean square; 4% of their mean), and the oxide ion's by 9%. Against the RPA at the same structures, 131 barriers of F, Cl, N₂ and the oxide ion differed by 8% in r²SCAN, 4% in HSE06, 5% in DD-PBE0 and 14% in HISS (root mean squares, over their mean of 1.3 eV). But 31 of a peroxide were on average 5% under the RPA's in r²SCAN, and 28% over it in HSE06, 33% in DD-PBE0 and 55% in HISS. These defects' prefactors weren't tested, and nor was the harmonic approximation.", "lab_check": "We know of no measured barrier or rate that is surely this defect's, so these values are unchecked.", "cell": {"atoms": "In12 Zn60 O78", "side_Å": 12.29, "film's_density_g/cm³": 5.92}, "site": "cell 4, site 113, an O that was chosen at random, apart from its cell's others", "charges": [{"charge": "−2", "start": {"it_is": "an oxide ion", "its_anions": [{"atom": "O", "its_metals_(and_how_many_O_each_has)": "Zn at 1.96 Å (4 O), Zn at 2.08 Å (4 O), In at 2.15 Å (6 O), In at 2.19 Å (6 O)", "Bader_charge_e": -1.29}]}, "other_charges'_lowest_forms,_with_electrons_at_the_conduction_edge": {"0": {"away_Å": 2.2, "over_this_start,_with_that_move_but_no_barrier_eV": {"r²SCAN": 1.54, "HSE06": 1.8, "DD-PBE0": 2.44, "HISS": 2.64, "HSE06, relaxed": 1.85}}, "−1": {"away_Å": 0.6, "over_this_start,_with_that_move_but_no_barrier_eV": {"r²SCAN": 0.85, "HSE06": 1.19, "DD-PBE0": 1.51, "HISS": 1.55, "HSE06, relaxed": 1.2}}}, "search": "43 relaxations at neighbouring places, 47 NEBs and 46 saddles, some of which may be the same", "hops": [{"hop": "the spare oxide ion moves on", "the_spare's_place_moves,_whichever_O_takes_it,_by_Å": 5.75, "saddles_on_the_way": 8, "film's_change": {"furthest_move": "O by 3.56 Å", "move_over_0.5_Å": "7 O and 4 Zn", "bonds_broken": "3 In–O and 7 Zn–O", "bonds_made": "1 In–O and 12 Zn–O"}, "saddle": {"its_unstable_mode_moves_most": "O", "moving_O's_metals": "Zn at 1.88 Å (4 O), Zn at 1.99 Å (4 O), In at 2.03 Å (5 O)", "atoms_within_3.5_Å_of_the_moving_O_xyz": "O 0.00 0.00 0.00; Zn 0.40 -1.43 -1.15; Zn 1.28 -0.65 1.37; In -1.65 1.06 0.55; Zn 1.69 1.94 0.39; O 1.92 -2.08 0.03; O -0.09 2.68 0.93; O 2.83 0.31 0.66; O 0.18 -1.42 2.74; O -3.21 -0.36 0.23; O -2.06 2.33 -1.10; Zn 3.07 -0.78 -1.03; O 1.92 -1.37 -2.53; Zn -1.26 -2.57 1.96; O -0.63 -2.45 -2.38", "imaginary_wavenumber_cm⁻¹": 30}, "end": {"it_is": "an oxide ion", "its_anions": [{"atom": "O", "its_metals_(and_how_many_O_each_has)": "Zn at 1.91 Å (4 O), Zn at 1.93 Å (4 O), Zn at 2.00 Å (5 O), Zn at 2.23 Å (4 O)", "Bader_charge_e": -1.29}]}, "end_over_the_start_eV": {"r²SCAN": 1.2, "HSE06": 1.22, "DD-PBE0": 1.23, "HISS": 1.39, "HSE06, relaxed": 1.21}, "barrier_eV": {"r²SCAN": 1.45, "HSE06": 1.54, "DD-PBE0": 1.55, "HISS": 1.64}, "barrier's_range_across_methods": {"eV": 0.2, "percent_of_their_mean": 13}, "zero-point_change_eV": -0.02, "rates": {"100 °C": {"prefactor_THz": 20.0, "log10_of_the_rate_per_second": {"HSE06": -7.5, "DD-PBE0": -7.6, "HISS": -8.9}, "range_in_decades": 1.4}, "250 °C": {"prefactor_THz": 20.0, "log10_of_the_rate_per_second": {"HSE06": -1.6, "DD-PBE0": -1.6, "HISS": -2.5}, "range_in_decades": 1.0}, "400 °C": {"prefactor_THz": 20.0, "log10_of_the_rate_per_second": {"HSE06": 1.8, "DD-PBE0": 1.7, "HISS": 1.0}, "range_in_decades": 0.8}}, "notes": ["At the saddle, in r²SCAN, the highest filled level lies over the conduction edge or within 0.3 eV of it, so in a larger cell the band may take its electrons.", "At the saddle, a run in relaxed HSE06 failed.", "At the end, in r²SCAN, the highest filled level lies over the conduction edge or within 0.3 eV of it, so in a larger cell the band may take its electrons."]}, {"hop": "the spare oxide ion moves on", "the_spare's_place_moves,_whichever_O_takes_it,_by_Å": 2.85, "saddles_on_the_way": 3, "film's_change": {"furthest_move": "O by 2.20 Å", "move_over_0.5_Å": "3 O and 3 Zn", "bonds_broken": "2 In–O and 4 Zn–O", "bonds_made": "1 In–O and 7 Zn–O"}, "saddle": {"its_unstable_mode_moves_most": "O", "moving_O's_metals": "Zn at 1.86 Å (4 O), In at 1.99 Å (5 O), In at 2.63 Å (6 O)", "atoms_within_3.5_Å_of_the_moving_O_xyz": "O 0.00 0.00 0.00; Zn -0.77 0.14 -1.69; In 1.19 -1.59 -0.18; O -1.42 1.27 1.70; In -1.63 -0.75 1.93; Zn 2.23 1.43 -0.61; O 0.41 -1.51 2.32; O 0.53 -1.33 -2.44; O 2.90 0.29 0.69; O -1.21 1.77 -2.60; O -2.34 -0.88 -2.29; Zn 1.98 -0.46 2.77; Zn -2.04 2.69 0.69; O 0.21 -3.45 0.06", "imaginary_wavenumber_cm⁻¹": 170}, "end": {"it_is": "an oxide ion", "its_anions": [{"atom": "O", "its_metals_(and_how_many_O_each_has)": "Zn at 1.93 Å (4 O), Zn at 1.96 Å (4 O), Zn at 2.10 Å (4 O), In at 2.32 Å (5 O)", "Bader_charge_e": -1.3}]}, "end_over_the_start_eV": {"r²SCAN": 1.0, "HSE06": 0.94, "DD-PBE0": 0.94, "HISS": 0.89, "HSE06, relaxed": 0.94}, "barrier_eV": {"r²SCAN": 1.45, "HSE06": 1.42, "DD-PBE0": 1.42, "HISS": 1.37, "HSE06, relaxed": 1.41}, "barrier's_range_across_methods": {"eV": 0.09, "percent_of_their_mean": 6}, "zero-point_change_eV": 0.03, "rates": {"100 °C": {"prefactor_THz": 12.0, "log10_of_the_rate_per_second": {"r²SCAN": -6.5, "HSE06": -6.1, "DD-PBE0": -6.1, "HISS": -5.4, "HSE06, relaxed": -5.9}, "range_in_decades": 1.2}, "250 °C": {"prefactor_THz": 16.0, "log10_of_the_rate_per_second": {"r²SCAN": -0.8, "HSE06": -0.5, "DD-PBE0": -0.5, "HISS": 0.1, "HSE06, relaxed": -0.4}, "range_in_decades": 0.8}, "400 °C": {"prefactor_THz": 18.0, "log10_of_the_rate_per_second": {"r²SCAN": 2.4, "HSE06": 2.6, "DD-PBE0": 2.6, "HISS": 3.0, "HSE06, relaxed": 2.7}, "range_in_decades": 0.6}}}], "barriers_of_the_other_hops_that_were_found,_in_r²SCAN_at_the_lower_cutoff_eV": [1.7, 1.73, 1.91, 1.91], "notes": ["While its hops were searched, it settled 0.27 eV under the first search's lowest form, in r²SCAN, and they start from there.", "In r²SCAN and HSE06, another charge's lowest form lies under the top of every hop that was found, so it may sooner change its charge. Doing so in place may take more."]}, {"charge": "0", "start": {"it_is": "a peroxide ion", "bonds": ["O–O at 1.491 Å"], "its_anions": [{"atom": "O", "its_metals_(and_how_many_O_each_has)": "In at 2.16 Å (5 O), In at 2.21 Å (5 O)", "Bader_charge_e": -0.7}, {"atom": "O", "its_metals_(and_how_many_O_each_has)": "Zn at 1.97 Å (5 O), Zn at 2.00 Å (4 O)", "Bader_charge_e": -0.7}]}, "other_charges'_lowest_forms,_with_electrons_at_the_conduction_edge": {"−1": {"away_Å": 1.7, "over_this_start,_with_that_move_but_no_barrier_eV": {"r²SCAN": -0.69, "HSE06": -0.62, "DD-PBE0": -0.93, "HISS": -1.09, "HSE06, relaxed": -0.65}}, "−2": {"away_Å": 2.2, "over_this_start,_with_that_move_but_no_barrier_eV": {"r²SCAN": -1.54, "HSE06": -1.8, "DD-PBE0": -2.44, "HISS": -2.64, "HSE06, relaxed": -1.85}}}, "search": "36 relaxations at neighbouring places, 11 NEBs and 15 saddles, some of which may be the same", "hops": [{"hop": "the O–O bond passes to another pair of O", "saddles_on_the_way": 2, "film's_change": {"furthest_move": "O by 2.86 Å", "move_over_0.5_Å": "3 O and 1 Zn", "bonds_broken": "3 Zn–O", "bonds_made": "1 In–O and 4 Zn–O"}, "saddle": {"its_unstable_mode_moves_most": "O", "bonds": ["O–O at 1.962 Å"], "its_anions": [{"atom": "O", "its_metals_(and_how_many_O_each_has)": "Zn at 2.02 Å (5 O), Zn at 2.07 Å (4 O), In at 2.23 Å (6 O)", "Bader_charge_e": -0.96}, {"atom": "O", "its_metals_(and_how_many_O_each_has)": "Zn at 1.89 Å (4 O), In at 2.22 Å (6 O), Zn at 2.29 Å (4 O)", "Bader_charge_e": -0.73}], "moving_O's_metals": "Zn at 1.89 Å (4 O), In at 2.22 Å (6 O), Zn at 2.29 Å (4 O)", "atoms_within_3.5_Å_of_the_moving_O_xyz": "O 0.00 0.00 0.00; Zn -1.23 -0.11 -1.43; O 0.57 -1.13 -1.50; O -1.27 0.74 1.57; In 1.14 -1.83 0.53; Zn 1.97 1.01 -0.58; O 2.63 -0.13 0.84; O 0.21 -1.77 2.57; O -1.56 1.53 -2.34; In -1.96 -1.11 2.37; O -0.64 3.25 0.15; Zn -2.33 2.30 0.97", "imaginary_wavenumber_cm⁻¹": 246}, "end": {"it_is": "a peroxide ion", "bonds": ["O–O at 1.502 Å"], "its_anions": [{"atom": "O", "its_metals_(and_how_many_O_each_has)": "Zn at 1.96 Å (4 O), In at 2.13 Å (5 O), Zn at 2.28 Å (4 O)", "Bader_charge_e": -0.75}, {"atom": "O", "its_metals_(and_how_many_O_each_has)": "Zn at 1.97 Å (5 O), Zn at 2.15 Å (5 O)", "Bader_charge_e": -0.68}]}, "end_over_the_start_eV": {"r²SCAN": 0.01, "HSE06": 0.07, "DD-PBE0": 0.08, "HISS": 0.13, "HSE06, relaxed": 0.07}, "barrier_eV": {"r²SCAN": 0.84, "HSE06": 1.3, "DD-PBE0": 1.31, "HISS": 1.48, "HSE06, relaxed": 1.29}, "barrier's_range_across_methods": {"eV": 0.64, "percent_of_their_mean": 51}, "zero-point_change_eV": -0.04, "rates": {"100 °C": {"prefactor_THz": 26.0, "log10_of_the_rate_per_second": {"r²SCAN": 2.1, "HSE06": -4.1, "DD-PBE0": -4.3, "HISS": -6.5, "HSE06, relaxed": -4.0}, "range_in_decades": 8.6}, "250 °C": {"prefactor_THz": 22.0, "log10_of_the_rate_per_second": {"r²SCAN": 5.2, "HSE06": 0.8, "DD-PBE0": 0.7, "HISS": -0.9, "HSE06, relaxed": 0.9}, "range_in_decades": 6.1}, "400 °C": {"prefactor_THz": 20.0, "log10_of_the_rate_per_second": {"r²SCAN": 7.0, "HSE06": 3.6, "DD-PBE0": 3.5, "HISS": 2.3, "HSE06, relaxed": 3.7}, "range_in_decades": 4.8}}, "notes": ["At the saddle, in HSE06, DD-PBE0 and HISS, it's at least partly spin-polarised, though the structure was found without spin."]}], "barriers_of_the_other_hops_that_were_found,_in_r²SCAN_at_the_lower_cutoff_eV": [0.94, 1.12, 1.61, 1.64], "notes": ["r²SCAN's search found a way at about 0.60 eV on which its charge or spin doesn't stay in place, and which isn't counted.", "In r²SCAN, HSE06, DD-PBE0, HISS and relaxed HSE06, another charge's lowest form lies under the top of every hop that was found, so it may sooner change its charge in a film that has free electrons. Doing so in place may take more."]}], "note_on_the_runs": "A run of rough relaxations has up to four, with the time of all and the steps of the longest.", "run_times": ["rough r²SCAN relaxations of a search, in our DFT code, 21 runs (151 atoms): 260 to 1,637 s each on 4 vCPUs (AMD EPYC, AMD EPYC 9755, Intel Xeon).", "rough r²SCAN bands, with their saddles and descents, in our DFT code, 58 runs (151 atoms): 149 to 3,726 s each on 4 vCPUs (AMD EPYC, AMD EPYC 9755, Intel Xeon).", "r²SCAN saddle search and single point, in our DFT code, 3 runs (151 atoms): 227 to 1,098 s each on 8 vCPUs (AMD EPYC 9755).", "single points in HSE06, DD-PBE0, HISS, with the search for lower states, in our DFT code, 6 runs (151 atoms): 34 to 153 s each on one H100.", "HSE06 saddle search and single point, in our DFT code, 2 runs (151 atoms): 30 to 34 s each on one H100.", "r²SCAN relaxation and single point, in our DFT code, 3 runs (151 atoms): 194 to 340 s each on 8 vCPUs (AMD EPYC 9755, Intel Xeon).", "HSE06 relaxation and single point, in our DFT code, 3 runs (151 atoms): 19 to 21 s each on one H100.", "the whole cell's rough r²SCAN force constants, by finite differences, in our DFT code, 6 runs (151 atoms): 134 to 169 s each on one H100.", "single points in r²SCAN, HSE06, DD-PBE0, HISS, with the search for lower states, in our DFT code, 2 runs (151 atoms): 36 to 47 s each on one H100."]}